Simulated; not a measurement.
{"series": "Ru clusters on α-cristobalite SiO₂(101) with 4.9 Cl per nm²", "what_changes": "the number of atoms", "about": "These values are gathered from the members' own records, and the series may have further members that aren't given here. A pair of members is compared in the methods that have both. The methods disagree on it if two put it in opposite orders, each by more than any stated margin, and it's otherwise too close to tell if one is within that margin. Signs are counted likewise. A percentage is null where the mean size is within the margin. Agreement between methods doesn't show that they're right.", "quantities": [{"quantity": "heaped less flat, for the whole cluster (positive if flat is lower), in eV", "methods_and_checks": ["Slab DFT in our DFT code, on the lowest flat and heaped clusters that a search with learned potentials and DFT found. Each semilocal method relaxed those, and any hybrid's or VASP's values are single points. A positive binding is a gain. One that breaks or much stretches a bond of the slab counts as reacted, and is used only where no other was found, or where most clusters react. A cluster is heaped if an atom sits on top of others, or stands over 1.2 Å above one and clearly further from the slab, so an upright one counts. Any other is called flat, and can be tilted, puckered or even three-dimensional. Either may be a saddle. This method missed our own marks against measurements. In r²SCAN+rVV10, dimers' binding on metals had a median error of 47% (0.09 eV; always guessing the measured median gives 34%), too strong in 6 of 14, with the right sign in 10 of 11 changes over 0.1 eV. Lone atoms' binding, nearly all on metals, had a median error of 26% (0.53 eV; always guessing the measured median gives 15%), too strong in 21 of 26, with the right sign in 48 of 62 changes over 0.1 eV. Whether the flat cluster of six is the lower gave the observed wetting in 50 of 59 pairs, and wrongly said 'wets' in 9 and 'does not wet' in 0, while guessing that metals alone are wetted gets 50. No nitride, silica or passivated face was among these. The search can miss a form's lowest cluster, and the slab, its mesh or a sheet's cell can be too small. A search of twice the effort from another seed, on 25 random pairs whose surface mostly stays intact, ended over 0.1 eV lower for 8 of 129 structures and as much higher for 1 (by at most 1.2 eV, or 11% of that one's binding against free atoms). It found 6 forms that the first hadn't, and missed 3. With a denser mesh (and a metal one layer thicker) or a wider sheet, the binding per atom of 12 clusters of four against free atoms moved by at most 0.09 eV (2%). Heaped less flat moved by at most 0.11 eV (10% of its mean size), but for one case whose new search missed the lowest heap, by 2.0 eV."], "members": [{"member": "2 atoms", "note": "A reacted structure lies 2.4 eV lower in r²SCAN+rVV10. Its own record lists doubts.", "r²SCAN+rVV10": 0.29, "rev-vdW-DF2": 0.1, "HSE06+D3(BJ)": 0.26}, {"member": "3 atoms", "note": "A reacted structure lies 1.8 eV lower in r²SCAN+rVV10. Its own record lists doubts.", "r²SCAN+rVV10": 0.01, "PBEsol": 0.0, "rev-vdW-DF2": -0.07}, {"member": "4 atoms", "note": "Its flat form's atoms differ in height by 0.9 Å, so that form isn't a level layer. Its heaped form reaches 1.2 Å deeper than the flat one, into the surface or a hollow of it, and so isn't a mound on top. A reacted structure lies 2.0 eV lower in r²SCAN+rVV10. Its own record lists doubts.", "r²SCAN+rVV10": -0.49, "PBEsol": -0.2, "rev-vdW-DF2": -0.03, "HSE06+D3(BJ)": -0.62}], "agreement": {"margin": 0.05, "all methods": {"on_each_member's_sign": {"agree": 1, "disagree": 0, "too_close_to_tell": 2}, "on_each_pair's_order": {"agree": 2, "disagree": 0, "too_close_to_tell": 1}}, "rev-vdW-DF2 against r²SCAN+rVV10": {"on_each_member's_sign": {"agree": 1, "disagree": 0, "too_close_to_tell": 2}, "on_each_pair's_order": {"agree": 2, "disagree": 0, "too_close_to_tell": 1}, "mean_difference": 0.0633, "mean_absolute_difference_as_percent_of_the_mean_size": 92.4, "mean_absolute_difference_in_changes_between_members_as_percent_of_their_mean_size": 83.3}, "HSE06+D3(BJ) against r²SCAN+rVV10": {"on_each_member's_sign": {"agree": 2, "disagree": 0}, "on_each_pair's_order": {"agree": 1, "disagree": 0}, "mean_difference": -0.08, "mean_absolute_difference_as_percent_of_the_mean_size": 20.5, "mean_absolute_difference_in_changes_between_members_as_percent_of_their_mean_size": 12.8}, "PBEsol against r²SCAN+rVV10": {"on_each_member's_sign": {"agree": 1, "disagree": 0, "too_close_to_tell": 1}, "on_each_pair's_order": {"agree": 1, "disagree": 0}, "mean_difference": 0.14, "mean_absolute_difference_as_percent_of_the_mean_size": 60.0, "mean_absolute_difference_in_changes_between_members_as_percent_of_their_mean_size": 60.0}}}, {"quantity": "binding of the last atom, against a lone adatom, in eV", "methods_and_checks": ["Slab DFT in our DFT code, on the lowest flat and heaped clusters that a search with learned potentials and DFT found. Each semilocal method relaxed those, and any hybrid's or VASP's values are single points. A positive binding is a gain. One that breaks or much stretches a bond of the slab counts as reacted, and is used only where no other was found, or where most clusters react. A cluster is heaped if an atom sits on top of others, or stands over 1.2 Å above one and clearly further from the slab, so an upright one counts. Any other is called flat, and can be tilted, puckered or even three-dimensional. Either may be a saddle. This method missed our own marks against measurements. In r²SCAN+rVV10, dimers' binding on metals had a median error of 47% (0.09 eV; always guessing the measured median gives 34%), too strong in 6 of 14, with the right sign in 10 of 11 changes over 0.1 eV. Lone atoms' binding, nearly all on metals, had a median error of 26% (0.53 eV; always guessing the measured median gives 15%), too strong in 21 of 26, with the right sign in 48 of 62 changes over 0.1 eV. Whether the flat cluster of six is the lower gave the observed wetting in 50 of 59 pairs, and wrongly said 'wets' in 9 and 'does not wet' in 0, while guessing that metals alone are wetted gets 50. No nitride, silica or passivated face was among these. The search can miss a form's lowest cluster, and the slab, its mesh or a sheet's cell can be too small. A search of twice the effort from another seed, on 25 random pairs whose surface mostly stays intact, ended over 0.1 eV lower for 8 of 129 structures and as much higher for 1 (by at most 1.2 eV, or 11% of that one's binding against free atoms). It found 6 forms that the first hadn't, and missed 3. With a denser mesh (and a metal one layer thicker) or a wider sheet, the binding per atom of 12 clusters of four against free atoms moved by at most 0.09 eV (2%). Heaped less flat moved by at most 0.11 eV (10% of its mean size), but for one case whose new search missed the lowest heap, by 2.0 eV."], "members": [{"member": "2 atoms", "note": "A reacted structure lies 2.4 eV lower in r²SCAN+rVV10. Its own record lists doubts.", "r²SCAN+rVV10": 1.76, "rev-vdW-DF2": 2.2, "HSE06+D3(BJ)": 1.24}, {"member": "3 atoms", "note": "A reacted structure lies 1.8 eV lower in r²SCAN+rVV10. Its own record lists doubts.", "r²SCAN+rVV10": 3.16, "rev-vdW-DF2": 3.19}, {"member": "4 atoms", "note": "Its flat form's atoms differ in height by 0.9 Å, so that form isn't a level layer. Its heaped form reaches 1.2 Å deeper than the flat one, into the surface or a hollow of it, and so isn't a mound on top. A reacted structure lies 2.0 eV lower in r²SCAN+rVV10. Its own record lists doubts.", "r²SCAN+rVV10": 3.48, "PBEsol": 4.42, "rev-vdW-DF2": 4.02}, {"member": "5 atoms", "note": "A reacted structure lies 2.1 eV lower in r²SCAN+rVV10. Its own record lists doubts.", "r²SCAN+rVV10": 3.24, "PBEsol": 4.46, "rev-vdW-DF2": 4.37}, {"member": "6 atoms", "note": "A reacted structure lies 1.6 eV lower in r²SCAN+rVV10. Its own record lists doubts.", "r²SCAN+rVV10": 4.34}], "agreement": {"margin": 0.05, "all methods": {"on_each_member's_sign": {"agree": 4, "disagree": 0}, "on_each_pair's_order": {"agree": 5, "disagree": 1}}, "rev-vdW-DF2 against r²SCAN+rVV10": {"on_each_member's_sign": {"agree": 4, "disagree": 0}, "on_each_pair's_order": {"agree": 5, "disagree": 1}, "mean_difference": 0.535, "mean_absolute_difference_as_percent_of_the_mean_size": 18.4, "mean_absolute_difference_in_changes_between_members_as_percent_of_their_mean_size": 64.9}, "PBEsol against r²SCAN+rVV10": {"on_each_member's_sign": {"agree": 2, "disagree": 0}, "on_each_pair's_order": {"agree": 0, "disagree": 0, "too_close_to_tell": 1}, "mean_difference": 1.08, "mean_absolute_difference_as_percent_of_the_mean_size": 32.1, "mean_absolute_difference_in_changes_between_members_as_percent_of_their_mean_size": 116.7}}}, {"quantity": "energy per atom over the bulk metal, in eV", "methods_and_checks": ["Slab DFT in our DFT code, on the lowest flat and heaped clusters that a search with learned potentials and DFT found. Each semilocal method relaxed those, and any hybrid's or VASP's values are single points. A positive binding is a gain. One that breaks or much stretches a bond of the slab counts as reacted, and is used only where no other was found, or where most clusters react. A cluster is heaped if an atom sits on top of others, or stands over 1.2 Å above one and clearly further from the slab, so an upright one counts. Any other is called flat, and can be tilted, puckered or even three-dimensional. Either may be a saddle. This method missed our own marks against measurements. In r²SCAN+rVV10, dimers' binding on metals had a median error of 47% (0.09 eV; always guessing the measured median gives 34%), too strong in 6 of 14, with the right sign in 10 of 11 changes over 0.1 eV. Lone atoms' binding, nearly all on metals, had a median error of 26% (0.53 eV; always guessing the measured median gives 15%), too strong in 21 of 26, with the right sign in 48 of 62 changes over 0.1 eV. Whether the flat cluster of six is the lower gave the observed wetting in 50 of 59 pairs, and wrongly said 'wets' in 9 and 'does not wet' in 0, while guessing that metals alone are wetted gets 50. No nitride, silica or passivated face was among these. The search can miss a form's lowest cluster, and the slab, its mesh or a sheet's cell can be too small. A search of twice the effort from another seed, on 25 random pairs whose surface mostly stays intact, ended over 0.1 eV lower for 8 of 129 structures and as much higher for 1 (by at most 1.2 eV, or 11% of that one's binding against free atoms). It found 6 forms that the first hadn't, and missed 3. With a denser mesh (and a metal one layer thicker) or a wider sheet, the binding per atom of 12 clusters of four against free atoms moved by at most 0.09 eV (2%). Heaped less flat moved by at most 0.11 eV (10% of its mean size), but for one case whose new search missed the lowest heap, by 2.0 eV."], "members": [{"member": "2 atoms", "note": "A reacted structure lies 2.4 eV lower in r²SCAN+rVV10. Its own record lists doubts.", "r²SCAN+rVV10": 4.88, "rev-vdW-DF2": 4.96}, {"member": "3 atoms", "note": "A reacted structure lies 1.8 eV lower in r²SCAN+rVV10. Its own record lists doubts.", "r²SCAN+rVV10": 4.12, "PBEsol": 4.54, "rev-vdW-DF2": 4.26}, {"member": "4 atoms", "note": "Its flat form's atoms differ in height by 0.9 Å, so that form isn't a level layer. Its heaped form reaches 1.2 Å deeper than the flat one, into the surface or a hollow of it, and so isn't a mound on top. A reacted structure lies 2.0 eV lower in r²SCAN+rVV10. Its own record lists doubts.", "r²SCAN+rVV10": 3.66, "PBEsol": 3.86, "rev-vdW-DF2": 3.7}, {"member": "5 atoms", "note": "A reacted structure lies 2.1 eV lower in r²SCAN+rVV10. Its own record lists doubts.", "r²SCAN+rVV10": 3.43, "PBEsol": 3.44, "rev-vdW-DF2": 3.3}, {"member": "6 atoms", "note": "A reacted structure lies 1.6 eV lower in r²SCAN+rVV10. Its own record lists doubts.", "r²SCAN+rVV10": 3.1}], "agreement": {"margin": 0.04, "all methods": {"on_each_member's_sign": {"agree": 4, "disagree": 0}, "on_each_pair's_order": {"agree": 6, "disagree": 0}}, "rev-vdW-DF2 against r²SCAN+rVV10": {"on_each_member's_sign": {"agree": 4, "disagree": 0}, "on_each_pair's_order": {"agree": 6, "disagree": 0}, "mean_difference": 0.0325, "mean_absolute_difference_as_percent_of_the_mean_size": 2.4, "mean_absolute_difference_in_changes_between_members_as_percent_of_their_mean_size": 17.7}, "PBEsol against r²SCAN+rVV10": {"on_each_member's_sign": {"agree": 3, "disagree": 0}, "on_each_pair's_order": {"agree": 3, "disagree": 0}, "mean_difference": 0.21, "mean_absolute_difference_as_percent_of_the_mean_size": 5.6, "mean_absolute_difference_in_changes_between_members_as_percent_of_their_mean_size": 59.4}}}]}